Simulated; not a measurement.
{"reaction": "TaF5 + SiH2Cl2 → Ta(SiHCl2)F4 + HF", "what": "Silylation in the gas: the SiHCl2 of SiH2Cl2 takes the place of F on Ta, and that leaves with its H.", "about": "One reaction of two uncharged molecules in the gas. The first is a precursor for atomic layer or chemical vapour deposition, a fragment of one or the product of its earlier exchanges, and the other a co-reactant, etchant, by-product or radical that it may meet. Such reactions run where doses overlap, and are only analogues of those on a surface. The reaction was listed by rule, so the same pair may react faster in another way, and its molecules may never have been made. Each is taken as a monomer, though some, such as BH3 and many of Al's, dimerise. Formulas show which atoms are joined, and no multiple bonds.", "method": {"program": "PySCF 2.15.1, in Gaussian basis sets with density fitting. Elements beyond Kr have scalar-relativistic core potentials, and lighter ones no relativity.", "search": "The learned potential OrbMol-v2 searched each molecule's shapes, conformers and spins. It sought the path from random guesses with the bonds half made, and by drawing the free molecules together, and followed each saddle down on both sides. Isomers of one complex are taken to interconvert freely.", "structures": "The lowest few forms of each molecule and the lowest path's saddles were relaxed in ωB97X-D3(BJ), in def2-TZVP with def2-SVP on C and H. So were that path's intermediates, and the reactants' complex and the deepest one where the potential binds them by over 34 kJ/mol, in one whole spin. That functional also gave the harmonic vibrations (by finite differences), the dipoles, the Mayer bond orders and the Hirshfeld charges, whose free atoms are spherical, spin-restricted Hartree–Fock ones.", "energies": "Single points on those structures in def2-TZVPD, with no counterpoise correction. ωB97M-V is the main method, and each molecule has the spin that is lowest in it. Open shells are unrestricted, and so is a singlet saddle, pair's complex or molecule with a partly filled d shell, where ωB97X-D3(BJ) finds that lower. Those states were tested for stability only in that functional, from which the others start. The d⁰ molecules of Cr, Ru and Os were tested too, unless a doubt says otherwise, but are taken as open shells only where all four functionals prefer that by 8 kJ/mol or more, since exact exchange favours it. Other singlet molecules are restricted and untested. r²SCAN has no exact exchange, and usually puts barriers too low. Spin–orbit coupling is left out, but for the levels of free O, OH and halogen atoms, which are from separate first-order PBE0 runs in our DFT code.", "CCSD(T)": "On restricted Hartree–Fock orbitals with a frozen core, in def2-TZVPP, plus MP2's change on going to def2-QZVPP. It isn't extrapolated to a complete basis. Transition metals' outer s and p shells, and the d shells of Ga to Br and In to I, are correlated in these valence bases with no counterpoise correction, which overbinds their saddles and complexes (by up to 26 kJ/mol, or 39%, in a few tests in MP2).", "thermal_terms": "Ideal gases at 1 bar, of rigid rotors with unscaled harmonic vibrations, each in one conformer. The entropy of modes under about 100 cm⁻¹ is damped by Grimme's formula. All the methods share these terms.", "rates": "Transition-state theory from the free reactants over each saddle, with Eckart's tunnelling. That is in series with their meeting, as hard spheres 5 Å across, and with the products' parting, by detailed balance with such a meeting (or for a single product, with its falling apart at kT/h). They're forward rates, in the limit of high pressure, with any complex in a steady state. An error of 10 kJ/mol changes one eightfold at 300 °C. The shared entropies' error can be tenfold too, and isn't in the spread."}, "known_errors": ["Against measurements on small molecules, ωB97M-V missed three of our five marks. Its reaction enthalpies are off by 7 kJ/mol on average (8%) in 27 cases with no transition metal, which passed, and by 20 (24%) in 14 with one, which missed. Its 16 rates of abstraction are off threefold on average, which passed. Its 12 other rates are off twentyfold, and their changes between like cases by 106%, which missed. The worst are its only two of transition metals: Ti(NMe2)4 with NH3 is ten million times too slow, for no known reason, and Fe(CO)4 with H2, which changes spin, 20,000 times too fast. Its 20 activation energies are off by 7 kJ/mol (42%), which missed. In that order CCSD(T), which lacks that Ti case, is off by 6%, 16%, elevenfold, eightfold and 21%. Four more cases have no calculated rate. Nearly all the rates are of silanes and germanes, and none is of Mo, W, Ru, Rh or Ir, nor of an exchange between centres, a silylation, an addition to an oxo or a transfer of O.", "In 47 random cases with a rate, most of them small, a separate search from other random starts gave one over ten times higher in 1 (2%), by 300,000 times, and over ten times lower in 2.", "DFT refines only the potential's lowest saddle for a stage, unless that fails. "], "molecules": {"TaF5": {"spin": "singlet", "reacting_bonds": ["Ta–F 1.85 Å, order 1.07"], "charges_e": ["Ta +1.04"], "dipole_D": 0.01, "symmetry_number": 6}, "SiH2Cl2": {"spin": "singlet", "reacting_bonds": ["H–Si 1.47 Å, order 0.94"], "dipole_D": 1.23, "symmetry_number": 2}, "Ta(SiHCl2)F4": {"spin": "singlet", "reacting_bonds": ["Ta–Si 2.61 Å, order 0.90"], "charges_e": ["Ta +0.83"], "dipole_D": 1.04, "symmetry_number": 1}, "HF": {"spin": "singlet", "reacting_bonds": ["H–F 0.93 Å, order 0.97"], "dipole_D": 1.9, "symmetry_number": 1}}, "reaction_enthalpy_at_298_K_kJ_mol": {"ωB97M-V": 180.0, "PW6B95-D3(BJ)": 171.6, "PBE0-D3(BJ)": 164.9, "r²SCAN-D4": 184.6, "CCSD(T)": 179.7, "range": "19.7 kJ/mol, 11% of their mean size", "signs": "agree"}, "of_which_zero_point_kJ_mol": -1.9, "reaction_entropy_at_298_K_J_mol_K": 2.2, "ωB97M-V_reaction_free_energy_at_1_bar_kJ_mol": {"100 °C": 179.9, "200 °C": 180.6, "300 °C": 181.3, "400 °C": 182.0}, "paths": [{"whole_spin": "singlet", "tries": 192, "path": "The lowest found. A lower one may exist.", "stages": [{"saddle_between": "the reactants' complex and the products' complex, by descents in DFT", "imaginary_mode_cm-1": "250i", "enthalpy_over_the_free_reactants_at_298_K_kJ_mol": {"ωB97M-V": 173.8, "PW6B95-D3(BJ)": 163.1, "PBE0-D3(BJ)": 158.0, "r²SCAN-D4": 158.6, "CCSD(T)": 177.7, "range": "19.7 kJ/mol, 12% of their mean size", "signs": "agree"}, "of_which_zero_point_kJ_mol": -0.4, "entropy_at_298_K_J_mol_K": -166.9, "parting": ["Ta–F 2.23 Å, order 0.39", "H–Si 1.96 Å, order 0.27"], "forming": ["Ta–Si 2.80 Å, order 0.50", "H–F 1.06 Å, order 0.60"], "other_bonds_between_the_two": ["Ta–Cl 2.69 Å, order 0.35"], "charge_on_the_first_reactants_atoms_e": -0.16, "structure_Å": "Ta 0.00 0.00 0.00; F 1.60 -0.73 0.57; F 0.66 1.39 -1.06; F 0.63 -1.34 -1.67; F -0.14 0.96 1.58; F -1.15 -1.40 0.48; Cl -1.86 1.35 -3.62; Si -1.96 0.13 -2.00; H -0.29 -0.92 -1.98; H -3.17 -0.71 -2.12; Cl -2.32 1.34 -0.30"}], "lowest_complexes_found": [{"what": "the reactants' complex", "enthalpy_over_the_free_reactants_at_298_K_kJ_mol": {"ωB97M-V": -32.2, "PW6B95-D3(BJ)": -30.4, "PBE0-D3(BJ)": -25.2, "r²SCAN-D4": -28.5, "range": "7.0 kJ/mol, 24% of their mean size", "signs": "agree"}, "entropy_at_298_K_J_mol_K": -146.1, "parting": ["Ta–F 1.90 Å, order 0.92", "H–Si 1.47 Å, order 0.95"], "forming": ["Ta–Si 3.73 Å, order 0.00", "H–F 2.68 Å, order 0.00"], "other_bonds_between_the_two": ["Ta–Cl 2.73 Å, order 0.31"], "charge_on_the_first_reactants_atoms_e": -0.19}]}], "rates": {"°C": [100, 200, 300, 400], "log10_rate_constant_cm3_per_molecule_and_s": {"ωB97M-V": [-39.5, -34.2, -30.7, -28.2], "PW6B95-D3(BJ)": [-38.0, -33.0, -29.7, -27.4], "PBE0-D3(BJ)": [-37.3, -32.5, -29.3, -27.0], "r²SCAN-D4": [-37.4, -32.5, -29.3, -27.0], "CCSD(T)": [-40.0, -34.6, -31.1, -28.5], "range": [2.7, 2.1, 1.8, 1.5]}, "ωB97M-V_log10_chance_per_collision": [-29.9, -24.7, -21.2, -18.8], "ωB97M-V_limited_at_300_°C_by": "a saddle", "ωB97M-V_tunnelling_factor_at_the_highest_saddle": [0.96, 0.96, 0.97, 0.97]}, "run_times": ["search over shapes, conformers and spins, with the learned potential OrbMol-v2, 4 runs (2 to 9 atoms): 12 to 32 s each on 4 vCPUs (AMD EPYC, Intel Xeon).", "ωB97X-D3(BJ) relaxations and vibrations, and single points in four functionals, in PySCF, 2 runs (6 to 9 atoms): 149 to 612 s each on 8 vCPUs (AMD EPYC).", "ωB97X-D3(BJ) relaxations and vibrations, and single points in four functionals, in PySCF, 2 runs (2 to 5 atoms): 10 to 66 s each on 4 vCPUs (AMD EPYC).", "search for a reaction's path, with the learned potential OrbMol-v2, 2 runs (11 atoms): 261 to 529 s each on 16 vCPUs (AMD EPYC).", "ωB97X-D3(BJ) saddle search and vibrations, and single points in four functionals, in PySCF (11 atoms): 2,242 s on 16 vCPUs (Intel Xeon).", "ωB97X-D3(BJ) relaxation of a complex, its vibrations, and single points in four functionals, in PySCF (11 atoms): 752 s on 16 vCPUs (Intel Xeon).", "CCSD(T) in a triple-zeta basis, and MP2 in that and a quadruple-zeta one, in PySCF (11 atoms): 3,439 s on 32 vCPUs (AMD EPYC).", "CCSD(T) in a triple-zeta basis, and MP2 in that and a quadruple-zeta one, in PySCF (6 atoms): 641 s on 8 vCPUs (AMD EPYC).", "CCSD(T) in a triple-zeta basis, and MP2 in that and a quadruple-zeta one, in PySCF, 2 runs (2 to 5 atoms): 4 to 63 s each on 4 vCPUs (AMD EPYC).", "CCSD(T) in a triple-zeta basis, and MP2 in that and a quadruple-zeta one, in PySCF (9 atoms): 2,160 s on 16 vCPUs (AMD EPYC)."]}